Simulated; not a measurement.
{"material": "P4₂/mnm RuO₂(101) on P-3m1 La₂O₃(0001)", "family": "metals on semiconductors and insulators", "design": {"substrate": "La2O3", "film": "RuO2", "fit": 1}, "method": "One abrupt interface between two stoichiometric slabs in vacuum, at 0 K, with the film strained to the substrate. Indices are on the axes of each space group's standard setting. Each crystal was relaxed beforehand in r²SCAN+rVV10 in VASP. The learned potential PET-MAD ranked its faces and endings, and with D3 chose the arrangement, and but for magnetic metals and some other magnets set the film's thinning and inner displacements and each slab's far face, which DFT holds as they are. r²SCAN+rVV10 in our DFT code (PAW, 480 eV, dipole correction) relaxed up to 6 Å on each side of the interface, and the same atoms of each slab alone, for up to three pairs of endings. The values are those of the pair with the highest work of separation less the cost of its two cuts, which is the potential's less what the bare slabs gain in DFT. Band edges are those of the unstrained bulk crystals in HSE06, plus any spin–orbit shift from r²SCAN in VASP, lined up by the atoms' potentials in each slab's middle, and followed to the interface along any field there.", "check_against_measurements": {"summary": "The barriers were compared with published measurements on 249 pairs, whatever face was measured and with a pair's two barriers related by its measured gap, and were 0.45 eV off for electrons and 0.53 for holes (root mean square), with the largest misses on wide gaps. Their differences between two substrates under one metal beat predicting none, though for electrons only narrowly without the gaps of over 5 eV, but those between two metals on one substrate didn't: they were 0.44 eV off against 0.38, though 70% of those measured at 0.2 eV or more had the right sign. The works were compared with those of 62 pairs, mostly from liquid drops on ceramics or glass and then raised by 28% (the median by which the solid metals' calculated surface energies exceed their liquids' measured surface tensions), and were 0.76 J/m² too high on average, most of all on nitrides, SiC and diamond, and their differences were worse than predicting none (1.04 against 0.54 J/m²). The dipole is unchecked. Where two metals' barriers were calculated to differ by 0.65 eV or more, the measured difference was typically a third of that, so a ranking of metals is the calculation's, and may not hold in real contacts. The 25 electron barriers that were calculated at 0.6 eV or less, with 1.5 eV or more for holes, were 0.5 eV too low on average. About a fifth of the library was added after this comparison: most of its magnets, ordered alloys and semimetals, every crystal of over 24 atoms, and those with Pr, Nd or a noble gas. Eleven electron barriers with those metals, seven of them Cr's, were then 0.77 eV off, or 0.43 without Cr on BN, which was 2.2 eV too low. Three more were stopped unfinished.", "properties": {"electron barrier": {"bar": "missed, with an error in a change of substrate of 0.63 eV, against a bar of 0.40 and 1.31 for predicting no change", "least_change_taken_as_resolved": "0.65 eV"}, "hole barrier": {"bar": "missed, with an error in a change of substrate of 0.80 eV, against a bar of 0.40 and 1.71 for predicting no change", "least_change_taken_as_resolved": "0.8 eV"}}, "failed": {"a barrier's change between two metals on one substrate": "an error of 0.44 eV, against a bar of 0.40 and 0.38 for predicting no change", "work of separation": "an error in a change of 1.04 J/m², against a bar of 0.45 and 0.54 for predicting no change"}}, "known_limit": "Against measurements of liquid metals on crystals with a gap, this method's works of separation did worse than predicting no change. They are those of ideal, clean faces, and can be many times the measured ones, above all on diamond, SiC and nitrides.", "warnings": ["Nothing tests how far the two crystals would react in time, or whether this interface could be grown. Other faces, endings or oxygen contents can give very different values."], "caution": "Some of these results are doubtful; see the notes after them.", "substrate": {"formula": "La2O3", "space_group": "P-3m1", "lattice_lengths_A": [3.924, 3.924, 6.077], "face": "(0001)", "cells_in_the_ending": 1, "outer_planes_before_relaxing": "O, La at 0.7 Å, O at 2.1 Å", "on_the_relaxed_bare_face": "each element's outermost atom lies at a depth of 0.0 Å for O and 0.6 Å for La", "hse06_gap_eV": 5.27, "r2scan_rvv10_gap_without_spin_orbit_coupling_eV": 4.18, "spin_orbit_coupling_included": true, "bare_ionisation_energy_eV": 6.37, "bare_electron_affinity_eV": 1.09}, "film": {"formula": "RuO2", "space_group": "P4_2/mnm", "lattice_lengths_A": [4.469, 4.469, 3.11], "face": "(101)", "cells_in_the_ending": 1, "outer_planes_before_relaxing": "O₂, Ru₂ at 0.8 Å, O₂ at 1.6 Å, O₂ at 2.6 Å", "on_the_relaxed_bare_face": "each element's outermost atom lies at a depth of 0.0 Å for O and 0.7 Å for Ru", "note": "The lattice lengths are the unstrained crystal's, and the bare levels the strained film's.", "bare_work_function_eV": 5.33}, "fit": "4 cells of RuO₂(101) on 7 of La₂O₃(0001), with [12-1] along [5-4-10], in 93.3 Å² and 225 atoms; the film is strained by +0.6% and −4.7% in the plane and +1.6% along its normal", "values": {"electron_barrier_eV": 3.02, "hole_barrier_eV": 2.26, "work_of_separation_J_per_m2": 1.49, "shortest_distance_across_A": 1.99, "interface_dipole_eV": 1.22}, "standard_errors": {}, "definitions": {"electron_barrier_eV": "The substrate's conduction edge less the Fermi level.", "hole_barrier_eV": "The Fermi level less the substrate's valence edge.", "work_of_separation_J_per_m2": "The energy to part the interface into two relaxed slabs, with the film still strained.", "shortest_distance_across_A": "The shortest distance between an atom of the substrate and one of the film.", "interface_dipole_eV": "How far joining raises the film's levels against the substrate's, from where a common vacuum level puts them."}, "search": ["the learned potential PET-MAD, with D3's dispersion, relaxed 32 placings, and has a work of separation of 1.76 J/m² for this one", "La₂O₃ ends, before relaxing and in one cell of its face, in O, La at 0.7 Å, O at 2.1 Å", "RuO₂ ends, before relaxing and in one cell of its face, in O₂, Ru₂ at 0.8 Å, O₂ at 1.6 Å, O₂ at 2.6 Å"], "other_endings": [], "bonding": "shortest distance across 1.99 Å (Ru–O, the film's atom first); contacts within 1.17 times their covalent radii and 0.7 Å of both atoms' shortest: Ru–O 6.4 per nm² at 1.99–2.19 Å, O–La 11.8 per nm² at 2.34–2.97 Å, Ru–La 1.1 per nm² at 3.26 Å", "structure": {"cell_A": [[-1.962, 10.195, 0.0], [-7.848, -6.797, 0.0], [0.0, 0.0, 43.2]], "symbols": "O La O La O O La O La O O La O La O O La O La O O La O La O O La O La O O La O La O O La O La O O La O La O O La O La O O La O La O O La O La O O La O La O O La O La O O La O La O O La O La O O La O La O O La O La O O La O La O O La O La O O La O La O O O Ru Ru O O O O Ru Ru O O O O Ru Ru O O O O Ru Ru O O O O Ru Ru O O O O Ru Ru O O O O Ru Ru O O O O Ru Ru O O O O Ru Ru O O O O Ru Ru O O O O Ru Ru O O O O Ru Ru O O O O Ru Ru O O O O Ru Ru O O O O Ru Ru O O O O Ru Ru O O O O Ru Ru O O O O Ru Ru O O O O Ru Ru O O O O Ru Ru O O", "substrate_atoms": 105, "positions_from_the_learned_potential_A": [[-5.89, -1.14, 6.71], [-3.93, -2.27, 7.34], [-5.88, -3.39, 8.87], [-5.89, -1.13, 10.37], [-3.92, -2.26, 11.04], [-5.89, -1.13, 12.81], [-3.92, -2.27, 13.47], [-5.89, -3.4, 14.96], [-5.89, -1.13, 16.45], [-3.92, -2.27, 17.11], [-5.85, -1.12, 18.8], [-4.01, -2.3, 19.58], [-6.16, -3.35, 20.99], [-5.87, -1.48, 22.73], [-3.76, -2.77, 23.31], [-7.85, 2.26, 6.71], [-5.89, 1.13, 7.34], [-7.85, 0.01, 8.87], [-7.85, 2.26, 10.37], [-5.88, 1.13, 11.04], [-7.85, 2.27, 12.81], [-5.89, 1.13, 13.47], [-7.85, 0.0, 14.96], [-7.85, 2.27, 16.45], [-5.89, 1.13, 17.11], [-7.81, 2.27, 18.86], [-5.9, 1.08, 19.58], [-8.06, 0.09, 21.05], [-7.98, 2.3, 22.67], [-6.28, 0.74, 23.53], [-3.93, 2.26, 6.71], [-1.96, 1.13, 7.34], [-3.92, 0.01, 8.87], [-3.93, 2.26, 10.37], [-1.96, 1.13, 11.04], [-3.92, 2.27, 12.81], [-1.96, 1.13, 13.47], [-3.92, 0.0, 14.96], [-3.92, 2.27, 16.45], [-1.96, 1.13, 17.11], [-3.93, 2.22, 18.93], [-1.95, 1.17, 19.59], [-4.41, -0.36, 21.18], [-4.22, 1.93, 22.82], [-2.18, 1.1, 21.98], [-5.89, 5.66, 6.71], [-3.93, 4.53, 7.34], [-5.88, 3.4, 8.87], [-5.89, 5.66, 10.37], [-3.92, 4.53, 11.04], [-5.89, 5.66, 12.81], [-3.92, 4.53, 13.47], [-5.89, 3.4, 14.96], [-5.89, 5.66, 16.45], [-3.92, 4.53, 17.11], [-5.87, 5.63, 18.93], [-3.82, 4.54, 19.59], [-5.66, 3.13, 21.37], [-5.44, 5.28, 22.87], [-2.79, 3.63, 23.44], [-7.85, -4.53, 6.71], [-7.85, 4.53, 7.34], [-7.85, -6.79, 8.87], [-7.85, -4.53, 10.37], [-7.85, 4.53, 11.04], [-7.85, -4.53, 12.81], [-7.85, 4.53, 13.47], [0.0, 0.0, 14.96], [-7.85, -4.53, 16.45], [-7.85, 4.53, 17.11], [-7.86, -4.56, 18.83], [-7.9, 4.57, 19.57], [-9.45, 3.44, 21.07], [-8.12, -4.43, 22.44], [-7.55, 4.55, 23.51], [-1.96, 5.66, 6.71], [-7.85, -2.27, 7.34], [-1.96, 3.4, 8.87], [-1.96, 5.66, 10.37], [-7.85, -2.26, 11.04], [-1.96, 5.66, 12.81], [-7.85, -2.27, 13.47], [-1.96, 3.4, 14.96], [-1.96, 5.66, 16.45], [-7.85, -2.27, 17.11], [-2.0, 5.74, 18.79], [-7.87, -2.22, 19.52], [-1.71, 3.72, 20.87], [-1.87, 5.75, 22.67], [-7.95, -2.26, 23.44], [-1.96, -1.14, 6.71], [-1.96, 7.92, 7.34], [-3.92, 6.8, 8.87], [-1.96, -1.13, 10.37], [-1.96, 7.93, 11.04], [-1.96, -1.13, 12.81], [-1.96, 7.93, 13.47], [-3.92, 6.8, 14.96], [-1.96, -1.13, 16.45], [-1.96, 7.93, 17.11], [-2.01, -1.14, 19.02], [-1.92, 7.95, 19.57], [-3.85, 6.47, 21.18], [-2.23, -1.13, 22.69], [-2.3, 8.26, 23.42], [-8.62, 3.5, 36.48], [-7.0, 5.6, 36.49], [-6.67, -5.01, 35.74], [-5.33, 5.33, 35.74], [-5.93, 3.56, 34.97], [-7.53, 1.44, 34.97], [-5.93, 5.77, 33.96], [-8.29, 4.53, 33.96], [-4.16, -2.68, 33.19], [-6.59, 4.09, 33.19], [-7.25, 2.44, 32.38], [-4.91, 3.7, 32.38], [-7.29, 4.64, 31.4], [-5.68, 6.77, 31.4], [-5.45, -3.83, 30.59], [-7.9, 2.97, 30.59], [-4.64, 4.71, 29.77], [-6.22, 2.57, 29.8], [-8.56, 3.48, 28.81], [-6.98, 5.66, 28.8], [-6.77, -4.95, 28.06], [-5.3, 5.24, 27.95], [-6.0, 3.59, 27.19], [-7.52, 1.3, 27.28], [-5.96, 5.83, 26.09], [-8.35, 4.55, 26.29], [-0.29, 0.69, 25.58], [-6.74, 4.13, 25.43], [-7.5, 2.46, 24.95], [-5.05, 3.62, 24.55], [-4.69, 6.9, 36.48], [-3.07, 8.99, 36.49], [-2.75, -1.61, 35.74], [-9.25, 1.93, 35.74], [-2.01, 6.96, 34.97], [-3.61, 4.84, 34.97], [-2.01, 9.17, 33.96], [-4.36, 7.93, 33.96], [-0.23, 0.72, 33.19], [-2.67, 7.49, 33.19], [-3.33, 5.84, 32.38], [-8.83, 0.3, 32.38], [-3.36, 8.03, 31.4], [-9.6, 3.37, 31.4], [-1.53, -0.43, 30.59], [-3.98, 6.37, 30.59], [-8.55, 1.3, 29.81], [-2.28, 5.96, 29.78], [-4.61, 6.86, 28.79], [-3.05, 9.01, 28.83], [-2.81, -1.63, 28.03], [-9.21, 1.8, 28.03], [-2.08, 6.96, 27.21], [-3.62, 4.81, 27.16], [-1.97, 9.13, 26.24], [-4.31, 7.97, 26.14], [-4.12, -2.52, 25.36], [-2.54, 7.5, 25.37], [-3.43, 5.88, 24.55], [-8.7, 0.08, 24.75], [-5.67, 0.1, 36.48], [-4.05, 2.2, 36.49], [-5.69, 1.79, 35.74], [-2.38, 1.93, 35.74], [-2.99, 0.16, 34.97], [-4.59, -1.96, 34.97], [-2.99, 2.37, 33.96], [-5.35, 1.13, 33.96], [-3.17, 4.12, 33.19], [-3.65, 0.7, 33.19], [-4.31, -0.96, 32.38], [-1.96, 0.3, 32.38], [-4.34, 1.24, 31.4], [-2.73, 3.37, 31.4], [-4.47, 2.97, 30.59], [-4.96, -0.43, 30.59], [-1.7, 1.32, 29.8], [-3.26, -0.89, 29.82], [-5.6, 0.11, 28.81], [-4.07, 2.29, 28.8], [-5.8, 1.85, 28.02], [-2.37, 1.87, 28.02], [-2.99, 0.15, 27.42], [-4.56, -1.99, 27.21], [-3.03, 2.38, 26.15], [-5.34, 1.08, 26.26], [-7.05, 0.7, 25.44], [-3.57, 0.56, 25.68], [-4.22, -0.67, 24.43], [-1.93, 0.21, 24.74], [-1.75, 3.5, 36.48], [-7.98, -1.2, 36.49], [-1.77, 5.19, 35.74], [-6.31, -1.47, 35.74], [-6.91, -3.24, 34.97], [-0.66, 1.44, 34.97], [-6.91, -1.03, 33.96], [-1.42, 4.53, 33.96], [-7.1, 0.72, 33.19], [-7.57, -2.7, 33.19], [-8.23, -4.36, 32.38], [-5.89, -3.1, 32.38], [-8.27, -2.16, 31.4], [-6.66, -0.03, 31.4], [-8.4, -0.43, 30.59], [-1.04, 2.97, 30.59], [-5.62, -2.09, 29.79], [-7.19, -4.23, 29.83], [-1.69, 3.51, 28.8], [-7.97, -1.15, 28.78], [-1.88, 5.23, 27.97], [-6.26, -1.56, 28.0], [-6.97, -3.22, 27.25], [-0.67, 1.41, 27.3], [-6.86, -1.07, 26.19], [-1.46, 4.51, 26.14], [-3.24, 4.1, 25.34], [-7.57, -2.74, 25.43], [-8.21, -4.42, 24.78], [-5.86, -2.96, 24.7]], "relaxed_positions_A": [[-5.89, -1.14, 6.71], [-3.93, -2.27, 7.34], [-5.88, -3.39, 8.87], [-5.89, -1.13, 10.37], [-3.92, -2.26, 11.04], [-5.89, -1.13, 12.81], [-3.92, -2.27, 13.47], [-5.89, -3.4, 14.96], [-5.89, -1.13, 16.45], [-3.92, -2.27, 17.11], [-5.87, -1.13, 18.83], [-4.01, -2.31, 19.58], [-6.05, -3.38, 21.07], [-5.84, -1.45, 22.78], [-3.75, -2.73, 23.34], [-7.85, 2.26, 6.71], [-5.89, 1.13, 7.34], [-7.85, 0.01, 8.87], [-7.85, 2.26, 10.37], [-5.88, 1.13, 11.04], [-7.85, 2.27, 12.81], [-5.89, 1.13, 13.47], [-7.85, 0.0, 14.96], [-7.85, 2.27, 16.45], [-5.89, 1.13, 17.11], [-7.81, 2.26, 18.88], [-5.9, 1.08, 19.58], [-8.05, 0.08, 21.1], [-7.99, 2.27, 22.66], [-6.21, 0.77, 23.56], [-3.93, 2.26, 6.71], [-1.96, 1.13, 7.34], [-3.92, 0.01, 8.87], [-3.93, 2.26, 10.37], [-1.96, 1.13, 11.04], [-3.92, 2.27, 12.81], [-1.96, 1.13, 13.47], [-3.92, 0.0, 14.96], [-3.92, 2.27, 16.45], [-1.96, 1.13, 17.11], [-3.93, 2.23, 18.97], [-1.94, 1.18, 19.59], [-4.4, -0.3, 21.23], [-4.19, 1.99, 22.74], [-2.15, 1.13, 22.03], [-5.89, 5.66, 6.71], [-3.93, 4.53, 7.34], [-5.88, 3.4, 8.87], [-5.89, 5.66, 10.37], [-3.92, 4.53, 11.04], [-5.89, 5.66, 12.81], [-3.92, 4.53, 13.47], [-5.89, 3.4, 14.96], [-5.89, 5.66, 16.45], [-3.92, 4.53, 17.11], [-5.87, 5.63, 18.95], [-3.82, 4.55, 19.57], [-5.74, 3.19, 21.35], [-5.61, 5.34, 22.77], [-2.75, 3.63, 23.48], [-7.85, -4.53, 6.71], [-7.85, 4.53, 7.34], [-7.85, -6.79, 8.87], [-7.85, -4.53, 10.37], [-7.85, 4.53, 11.04], [-7.85, -4.53, 12.81], [-7.85, 4.53, 13.47], [0.0, 0.0, 14.96], [-7.85, -4.53, 16.45], [-7.85, 4.53, 17.11], [-7.85, -4.55, 18.89], [-7.88, 4.54, 19.57], [-9.49, 3.37, 21.08], [-8.06, -4.44, 22.46], [-7.64, 4.54, 23.5], [-1.96, 5.66, 6.71], [-7.85, -2.27, 7.34], [-1.96, 3.4, 8.87], [-1.96, 5.66, 10.37], [-7.85, -2.26, 11.04], [-1.96, 5.66, 12.81], [-7.85, -2.27, 13.47], [-1.96, 3.4, 14.96], [-1.96, 5.66, 16.45], [-7.85, -2.27, 17.11], [-1.98, 5.73, 18.81], [-7.87, -2.22, 19.53], [-1.74, 3.74, 20.89], [-1.89, 5.73, 22.64], [-7.92, -2.24, 23.42], [-1.96, -1.14, 6.71], [-1.96, 7.92, 7.34], [-3.92, 6.8, 8.87], [-1.96, -1.13, 10.37], [-1.96, 7.93, 11.04], [-1.96, -1.13, 12.81], [-1.96, 7.93, 13.47], [-3.92, 6.8, 14.96], [-1.96, -1.13, 16.45], [-1.96, 7.93, 17.11], [-2.02, -1.13, 19.08], [-1.93, 7.95, 19.56], [-3.86, 6.55, 21.19], [-2.2, -1.13, 22.56], [-2.31, 8.31, 23.46], [-8.63, 3.51, 36.49], [-7.02, 5.61, 36.5], [-6.69, -5.0, 35.75], [-5.35, 5.34, 35.74], [-5.95, 3.57, 34.98], [-7.55, 1.45, 34.98], [-5.95, 5.78, 33.97], [-8.31, 4.54, 33.97], [-4.18, -2.67, 33.2], [-6.61, 4.1, 33.2], [-7.27, 2.45, 32.38], [-4.92, 3.71, 32.39], [-7.31, 4.64, 31.41], [-5.69, 6.77, 31.41], [-5.47, -3.82, 30.6], [-7.92, 2.98, 30.6], [-4.66, 4.71, 29.79], [-6.24, 2.58, 29.82], [-8.56, 3.5, 28.81], [-7.01, 5.67, 28.8], [-6.8, -4.94, 28.05], [-5.32, 5.25, 27.97], [-6.01, 3.59, 27.2], [-7.53, 1.29, 27.29], [-5.97, 5.79, 26.11], [-8.36, 4.55, 26.29], [-0.31, 0.69, 25.57], [-6.75, 4.09, 25.45], [-7.52, 2.45, 24.96], [-5.05, 3.7, 24.53], [-4.71, 6.91, 36.49], [-3.09, 9.0, 36.5], [-2.77, -1.6, 35.75], [-9.27, 1.94, 35.74], [-2.03, 6.97, 34.98], [-3.63, 4.85, 34.98], [-2.02, 9.18, 33.97], [-4.38, 7.94, 33.97], [-0.25, 0.73, 33.2], [-2.68, 7.5, 33.2], [-3.34, 5.85, 32.38], [-8.85, 0.31, 32.39], [-3.38, 8.04, 31.41], [-9.62, 3.38, 31.41], [-1.55, -0.42, 30.6], [-4.0, 6.38, 30.6], [-8.57, 1.31, 29.83], [-2.31, 5.97, 29.79], [-4.64, 6.88, 28.8], [-3.05, 9.03, 28.83], [-2.82, -1.61, 28.02], [-9.21, 1.82, 28.03], [-2.09, 6.97, 27.23], [-3.64, 4.86, 27.18], [-1.96, 9.13, 26.24], [-4.33, 7.95, 26.16], [-4.14, -2.58, 25.4], [-2.56, 7.51, 25.37], [-3.4, 5.91, 24.58], [-8.71, 0.09, 24.76], [-5.69, 0.11, 36.49], [-4.07, 2.21, 36.5], [-5.71, 1.8, 35.75], [-2.4, 1.94, 35.74], [-3.01, 0.17, 34.98], [-4.61, -1.95, 34.98], [-3.01, 2.38, 33.97], [-5.37, 1.14, 33.97], [-3.19, 4.13, 33.2], [-3.67, 0.71, 33.2], [-4.33, -0.95, 32.38], [-1.98, 0.31, 32.39], [-4.36, 1.25, 31.41], [-2.75, 3.38, 31.41], [-4.49, 2.98, 30.6], [-4.98, -0.42, 30.6], [-1.73, 1.33, 29.79], [-3.29, -0.86, 29.83], [-5.61, 0.11, 28.81], [-4.08, 2.3, 28.81], [-5.81, 1.85, 28.03], [-2.41, 1.88, 28.0], [-3.01, 0.14, 27.38], [-4.57, -2.01, 27.23], [-3.04, 2.49, 26.17], [-5.35, 1.14, 26.26], [-7.04, 0.7, 25.44], [-3.59, 0.66, 25.66], [-4.28, -0.77, 24.66], [-1.96, 0.21, 24.76], [-1.77, 3.51, 36.49], [-8.0, -1.19, 36.5], [-1.79, 5.2, 35.75], [-6.33, -1.46, 35.74], [-6.93, -3.23, 34.98], [-0.68, 1.45, 34.98], [-6.93, -1.02, 33.97], [-1.44, 4.54, 33.97], [-7.12, 0.73, 33.2], [-7.59, -2.69, 33.2], [-8.25, -4.35, 32.38], [-5.91, -3.09, 32.39], [-8.29, -2.15, 31.41], [-6.68, -0.02, 31.41], [-8.41, -0.42, 30.6], [-1.06, 2.98, 30.6], [-5.64, -2.09, 29.81], [-7.22, -4.22, 29.84], [-1.71, 3.52, 28.81], [-7.98, -1.14, 28.79], [-1.89, 5.24, 27.97], [-6.28, -1.57, 28.01], [-7.01, -3.22, 27.25], [-0.69, 1.41, 27.29], [-6.87, -1.05, 26.21], [-1.47, 4.56, 26.15], [-3.25, 4.16, 25.33], [-7.59, -2.74, 25.42], [-8.26, -4.41, 24.79], [-5.87, -3.0, 24.77]], "largest_force_eV_per_A": 0.052}, "notes_on_the_results": {"warnings": ["The joined cell has rearranged, moving an atom of O in La₂O₃ by 1.5 Å, and another search could end elsewhere."]}, "run_times": ["structure search with the learned potential PET-MAD and D3 (225 atoms): 480 s on 16 vCPUs (AMD EPYC).", "r²SCAN+rVV10 potentials and edges of a bulk crystal in our DFT code (5 atoms): 6 s on 16 vCPUs (AMD EPYC).", "HSE06 band edges of a bulk crystal in our DFT code (5 atoms): 7 s on 16 vCPUs (AMD EPYC).", "r²SCAN+rVV10 relaxation of a slab in our DFT code, 3 runs (105 to 225 atoms): 71 to 1,375 s each on 16 vCPUs (AMD EPYC, Intel Xeon).", "r²SCAN+rVV10 single point of a slab in our DFT code (225 atoms): 278 s on 60 vCPUs (AMD EPYC).", "r²SCAN+rVV10 single point of a slab in our DFT code, 2 runs (105 to 120 atoms): 78 to 139 s each on 16 vCPUs (AMD EPYC)."]}